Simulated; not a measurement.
{"formula": "Li3Hg2SbO6", "space_group": "C2/m", "property": "effective masses", "method": {"name": "r²SCAN without spin–orbit coupling or phonons, as the bare bands' conductivity masses, averaged over each edge's carriers at 300 K", "program": "The DFT code and BoltzTraP2 26.3.1"}, "notes": ["A carrier's mass is the harmonic mean over directions.", "The distance to the next band is the least at one k-point, among the states within 0.1 eV of the edge.", "Spin–orbit coupling on its heavy atoms can change the masses markedly.", "Coordinates of k are in the reciprocal axes of the conventional cell."], "caution": "Some of these results are doubtful; see the notes after them.", "values": {"electron_mass_mₑ": 0.34, "electron_masses_by_direction_mₑ": {"along b": 0.27, "at 6° from a": 0.33, "at 6° from the normal to the ab plane": 0.47}, "electron_density_of_states_mass_mₑ": 0.34, "effective_density_of_conduction_states_at_300_K_per_cm3": 5e+18, "conduction_bottom_at": "Γ", "distance_to_the_next_conduction_band_eV": 3.57, "hole_mass_mₑ": 1.5, "hole_masses_by_direction_mₑ": {"along b": 0.99, "at 20° from a": 1.4, "at 20° from the normal to the ab plane": 2.9}, "hole_density_of_states_mass_mₑ": 2.4, "effective_density_of_valence_states_at_300_K_per_cm3": 9.5e+19, "valence_top_at": "near k = (0.32, 0, −0.61)", "distance_to_the_next_valence_band_eV": 0.28}, "structure": {"cell": {"a": 5.652, "b": 10.072, "c": 5.302, "beta": 110.99}, "sites": [["Li", "2a", 0, 0, 0], ["Li", "4g", 0, 0.3662, 0], ["Hg", "4h", 0, 0.1736, 0.5], ["Sb", "2d", 0, 0.5, 0.5], ["O", "4i", 0.2803, 0, 0.7263], ["O", "8j", 0.2133, 0.3619, 0.7512]], "relaxed_in": "r²SCAN", "starting_structure": "a guess, made by putting other elements into a structure that a learned potential had relaxed, and scaling its cell"}, "ground_state": {"method": "r²SCAN", "program": "dft", "energy_above_hull_meV_per_atom": 109, "magnetic_order": "none"}, "notes_on_the_results": {"notes": ["The gap of these bands, 1.04 eV, is well under HSE06's with spin–orbit coupling, 1.91, so a light band's mass is probably too light.", "The remaining notes are on the crystal's structure and ground state.", "At its size, the gap in r²SCAN is typically 20 to 40% too narrow, by our tests, and can be under half the real one."], "on_the_method": {"known_error": "These bands' gap is far from HSE06's, which our tests don't cover, and a light band's mass can then be off by a factor of two or more."}}, "run_times": {"this_property": ["r²SCAN single point with band energies, 5 runs (12 atoms, 80 k-points): from 4 s (bands at 261 k-points) to 8 s (bands at 290 k-points) on 16 vCPUs, summing to 27 s.", "r²SCAN single point with band energies (12 atoms, 80 k-points, bands at 1 k-point): 10 s on 4 vCPUs (Intel Xeon).", "BoltzTraP2, band interpolation and Boltzmann transport (12 atoms, 3 bands, 635 irreducible k-points): 11 s on 4 vCPUs (Intel Xeon).", "Together these used 8.6 vCPU-minutes."]}}